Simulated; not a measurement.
{"property": "how strain changes a point defect's energies", "host": "zinc-blende GaSb", "formula": "GaSb", "defect": "a vacancy of Ga paired with a vacancy of Sb", "symbol": "v_Ga–v_Sb", "method": "Plane-wave PAW DFT, in a supercell of 256 sites with one k-point away from Γ, Gaussian smearing of 0.01 eV and no symmetry, at 0 K and without vibrations, dispersion or spin–orbit coupling. Each charge starts from its own lowest site, structure and spin, which a search of many sites, rebonded shapes and random moves had found in r²SCAN and HSE06, without strain and with an older build. Other low shapes or spins were tried again here, and any that came lower was taken. HSE06 relaxed the atoms to 0.005 eV/Å without strain, and to 0.01 at each strain of the series. DD-r²SCAN and r²SCAN each moved the atoms again, without strain. Each method has its own lattice and elastic constants, and its cutoff's middle is 390 eV in HSE06, 450 eV in DD-r²SCAN and 450 eV in r²SCAN. DD-r²SCAN is a dielectric-dependent global hybrid on r²SCAN, whose 6.5% of exact exchange is the inverse of r²SCAN's optical permittivity. Each relaxed cell was searched for lower electronic states. A strained one starts from the unstrained structure and magnetic order, so another form may come lower under strain. Dipoles come from the stress less the perfect supercell's, averaged over the defect's own symmetry. Charged formation energies have Kumagai and Oba's correction, with r²SCAN's static permittivity and its slope in the strain. Their dipoles take the band edge's own slope, in place of the program's estimated offset.", "known_error": "Against measurements, and as a share of their mean size, HSE06 missed the volumes of 12 dopants in Si, Ge, GaAs and diamond by 20% on average, the pressure shifts of 16 levels in Si, Ge, GaAs and InP by 19%, and the traceless dipoles of 6 defects in Si and diamond by 26%, with every clear sign right. Most of those levels' shifts are largely the band's own. No other host was checked, and so no oxide or nitride.", "definitions": "Strain and stress are positive in tension. The conventional cell's a lies along x and its b in the plane of x and y, and tensors are listed as xx, yy, zz, yz, xz and xy. The elastic dipole is minus the formation energy's slope in the strain, with the atoms' chemical potentials fixed. The relaxation volume is that energy's slope in the pressure, where 1 Å³ is 6.24 meV/GPa. It's the crystal's change of volume at a fixed number of sites. An atom's listed neighbours are only its nearest, and may leave out bonds that are over about a tenth longer. So these volumes and the series leave out the new site that a vacancy's atom may take elsewhere, which its formation volume and enthalpy would include. A charged defect's values depend on where its electrons go, and have the Fermi level tied to the valence band's top unless they name the conduction band. Where a strain splits either edge, dipoles and slopes take its mean, while the series takes the highest valence state and the lowest conduction one. Under biaxial strain the crystal is a film on the named plane with a free face, and under uniaxial stress a bar along the named direction with free sides, both by linear elasticity. Slopes are for the printed orientation under each equivalent plane or direction. The series takes at each sign the one that lowers the energy most, as if the defect could turn. Each charge is oriented and turned by itself, so the difference of two charges' printed slopes needn't be a level's.", "notes": [], "host_crystal": {"space_group": "F-43m", "a_b_c_Å": {"HSE06": [6.141, 6.141, 6.141], "DD-r²SCAN": [6.122, 6.122, 6.122], "r²SCAN": [6.132, 6.132, 6.132]}, "volume_per_atom_Å3": {"HSE06": 28.94, "DD-r²SCAN": 28.68, "r²SCAN": 28.82}, "bulk_modulus_GPa": {"HSE06": 54, "DD-r²SCAN": 55, "r²SCAN": 54}, "elastic_constants_in_HSE06_GPa": {"C11": 87, "C12": 37, "C44": 44}, "band_gap_eV": {"HSE06": 0.73, "DD-r²SCAN": 0.73, "r²SCAN": 0.42}, "gap_under_pressure_meV_per_GPa": {"HSE06": 153.1, "DD-r²SCAN": 145.1, "r²SCAN": 141.1}, "dipole_to_add_per_unit_charge_for_the_conduction_band_in_HSE06_eV": [8.2, 8.2, 8.2, 0.0, 0.0, 0.0]}, "states": [{"charge": 0, "net_spin_μB": 0, "structure_in_HSE06": {"point_group_within_0.04_Å": "3m", "in_words": "A site of Ga, which in the perfect crystal has 4 neighbours at a mean 2.66 Å, is empty, with 3 Sb at 2.31 Å from its middle. A site of Sb, which in the perfect crystal has 4 neighbours at a mean 2.66 Å, is empty, with 3 Ga at 3.23 Å from its middle. The host's other largest moves are Ga by 0.57 Å, Ga by 0.57 Å, Ga by 0.57 Å and Sb by 0.35 Å.", "nearest_atoms_Å": ["Sb 0.57 -2.10 2.10", "Sb -2.10 0.57 2.10", "Sb -2.10 -2.10 -0.57", "Ga 2.61 -1.14 -2.61", "Ga -1.14 2.61 -2.61", "Ga 2.61 2.61 1.14"]}, "elastic_dipole_eV": {"HSE06": [0.2, 0.2, 0.2, 1.2, 1.2, -1.2], "DD-r²SCAN": [0.0, 0.0, 0.0, 1.3, 1.3, -1.3], "r²SCAN": [-0.2, -0.2, -0.2, 1.2, 1.2, -1.2]}, "relaxation_volume_Å3": {"HSE06": 0.5, "DD-r²SCAN": 0.1, "r²SCAN": -0.5}, "slopes_of_the_formation_energy": {"meV_per_%_of_biaxial_strain": {"(0 0 1), (0 1 0), (1 0 0)": {"HSE06": -2, "DD-r²SCAN": 0, "r²SCAN": 2}}, "meV_per_%_of_strain_under_uniaxial_stress": {"[1 1 0], [1 0 -1], [0 1 -1]": {"HSE06": 12, "DD-r²SCAN": 13, "r²SCAN": 14}, "[1 -1 0], [0 1 1], [1 0 1]": {"HSE06": -13, "DD-r²SCAN": -14, "r²SCAN": -12}}}}, {"charge": -2, "net_spin_μB": 0, "structure_in_HSE06": {"point_group_within_0.04_Å": "m", "in_words": "A site of Ga, which in the perfect crystal has 4 neighbours at a mean 2.66 Å, is empty, with 3 Sb at 2.31 to 2.32 Å from its middle. A site of Sb, which in the perfect crystal has 4 neighbours at a mean 2.66 Å, is empty, with 2 Ga at 2.09 Å and 1 Ga at 3.14 Å from its middle. The host's other largest moves are Ga by 0.69 Å, Ga by 0.69 Å, Ga by 0.48 Å and Sb by 0.36 Å.", "nearest_atoms_Å": ["Ga 1.80 -0.30 -2.25", "Ga -0.30 1.80 -2.25", "Sb 0.55 -2.09 2.12", "Sb -2.09 0.56 2.12", "Sb -2.10 -2.10 -0.58", "Ga 2.57 2.57 1.08", "Sb 3.56 -2.08 -0.82"]}, "elastic_dipole_eV": {"HSE06": [-13.9, -13.9, -7.9, 0.6, 0.6, 5.6], "DD-r²SCAN": [-14.2, -14.2, -8.4, 0.7, 0.7, 5.3], "r²SCAN": [-14.0, -14.0, -8.6, 0.6, 0.6, 5.2]}, "relaxation_volume_Å3": {"HSE06": -35.5, "DD-r²SCAN": -35.6, "r²SCAN": -36.6}, "relaxation_volume_with_the_Fermi_level_at_the_conduction_band_Å3": {"HSE06": -84.6, "DD-r²SCAN": -82.1, "r²SCAN": -81.8}, "slopes_of_the_formation_energy": {"meV_per_%_of_biaxial_strain": {"(0 0 1)": {"HSE06": 211, "DD-r²SCAN": 212, "r²SCAN": 207}, "(0 1 0), (1 0 0)": {"HSE06": 101, "DD-r²SCAN": 105, "r²SCAN": 107}}, "meV_per_%_of_strain_under_uniaxial_stress": {"[1 1 0]": {"HSE06": 45, "DD-r²SCAN": 48, "r²SCAN": 47}, "[1 -1 0]": {"HSE06": 160, "DD-r²SCAN": 158, "r²SCAN": 154}, "[1 0 -1], [0 1 -1]": {"HSE06": 55, "DD-r²SCAN": 58, "r²SCAN": 58}, "[0 1 1], [1 0 1]": {"HSE06": 42, "DD-r²SCAN": 44, "r²SCAN": 46}}}}], "levels": [{"transition": "(0/-2)", "above_the_valence_band_eV": {"HSE06": 0.45, "DD-r²SCAN": 0.32, "r²SCAN": 0.19}, "growth_of_its_distance_from_the_valence_band_meV_per_GPa": {"HSE06": -112, "DD-r²SCAN": -111, "r²SCAN": -113}, "growth_of_its_distance_from_the_conduction_band_meV_per_GPa": {"HSE06": 265, "DD-r²SCAN": 256, "r²SCAN": 254}}], "agreement_of_the_methods": "Each of the defect's volumes and slopes has 3 methods. Of the 12 that aren't close to zero, they agree on every sign, and their range is a median 4% of the largest size. They agree on the order of the charges' volumes.", "series_in_HSE06": {"hydrostatic_pressure": {"volume_change_%": [-1.5, 0.0, 1.5], "pressure_GPa": [0.83, 0.0, -0.77], "band_gap_eV": [0.858, 0.734, 0.612], "charge_0": {"change_in_formation_energy_meV": [-7, 0, -11], "mean_distance_from_an_empty_site_of_Ga_to_its_neighbours_Å": [2.271, 2.309, 2.345], "mean_distance_from_an_empty_site_of_Sb_to_its_neighbours_Å": [3.189, 3.226, 3.262]}, "charge_-2": {"change_in_formation_energy_meV": [-197, 0, 163], "mean_distance_from_an_empty_site_of_Ga_to_its_neighbours_Å": [2.274, 2.311, 2.348], "mean_distance_from_an_empty_site_of_Sb_to_its_neighbours_Å": [2.396, 2.443, 2.49]}, "(0/-2)_above_the_valence_band_eV": [0.354, 0.449, 0.536]}, "biaxial_strain_on_(0 0 1)_unless_another_is_named": {"strain_%": [-2.0, -1.0, 0.0, 1.0, 2.0], "stress_GPa": [-2.0, -0.96, 0.0, 0.9, 1.73], "volume_change_per_unit_strain": 1.16, "band_gap_eV": [0.836, 0.788, 0.734, 0.565, 0.399], "rise_of_the_valence_top_beyond_its_mean_slope_meV": [84, 40, 0, 73, 143], "what_spin–orbit_coupling_would_add_to_that_rise_meV": [4, 1, 0, -33, -59], "charge_0": {"change_in_formation_energy_meV": [-72, -16, 0, -19, -71], "mean_distance_from_an_empty_site_of_Ga_to_its_neighbours_Å": [2.255, 2.28, 2.309, 2.34, 2.37], "mean_distance_from_an_empty_site_of_Sb_to_its_neighbours_Å": [3.168, 3.198, 3.226, 3.254, 3.28]}, "charge_-2": {"plane": ["(0 0 1)", "(0 0 1)", null, "(0 1 0)", "(0 1 0)"], "change_in_formation_energy_meV": [-683, -315, 0, -63, -154], "mean_distance_from_an_empty_site_of_Ga_to_its_neighbours_Å": [2.26, 2.285, 2.311, 2.342, 2.372], "mean_distance_from_an_empty_site_of_Sb_to_its_neighbours_Å": [2.409, 2.425, 2.443, 2.485, 2.523]}, "(0/-2)_above_the_valence_band_eV": [0.144, 0.3, 0.449, 0.427, 0.407], "notes": ["At +2%, (0/-2) lies in the conduction band, so the charge -2 isn't stable in the gap there, though the supercell holds it."]}, "uniaxial_stress_along_[1 1 0]_unless_another_is_named": {"strain_%": [-1.0, 0.0, 1.0], "stress_GPa": [-0.93, 0.0, 0.88], "volume_change_per_unit_strain": 0.56, "band_gap_eV": [0.717, 0.734, 0.653], "rise_of_the_valence_top_beyond_its_mean_slope_meV": [61, 0, 34], "what_spin–orbit_coupling_would_add_to_that_rise_meV": [-27, 0, -6], "charge_0": {"direction": ["[1 1 0]", null, "[1 -1 0]"], "change_in_formation_energy_meV": [-20, 0, -22], "mean_distance_from_an_empty_site_of_Ga_to_its_neighbours_Å": [2.298, 2.309, 2.326], "mean_distance_from_an_empty_site_of_Sb_to_its_neighbours_Å": [3.218, 3.226, 3.245]}, "charge_-2": {"direction": ["[1 -1 0]", null, "[0 1 1]"], "change_in_formation_energy_meV": [-293, 0, -35], "mean_distance_from_an_empty_site_of_Ga_to_its_neighbours_Å": [2.297, 2.311, 2.328], "mean_distance_from_an_empty_site_of_Sb_to_its_neighbours_Å": [2.438, 2.443, 2.472]}, "(0/-2)_above_the_valence_band_eV": [0.312, 0.449, 0.443]}}, "run_times": ["r²SCAN relaxation and search for lower states of the perfect supercell, in the DFT code (256 atoms): 336 s on 32 vCPUs (Intel Xeon).", "r²SCAN relaxation, in the DFT code, 6 runs (254 atoms): 194 to 582 s each on 32 vCPUs (AMD EPYC 9755).", "HSE06 relaxation and search for lower states of the perfect supercell, in the DFT code (256 atoms): 101 s on one H100.", "HSE06 relaxation and search for lower states, in the DFT code, 2 runs (254 atoms): 103 to 113 s each on one H100.", "HSE06 relaxations and searches for lower states under strain of the perfect supercell, in the DFT code, 6 runs (256 atoms): 193 to 376 s each on one H100.", "HSE06 relaxations and searches for lower states under strain, in the DFT code, 2 runs (254 atoms): 798 s each on one H100.", "DD-r²SCAN relaxation and search for lower states of the perfect supercell, in the DFT code (256 atoms): 137 s on one H100.", "DD-r²SCAN relaxation and search for lower states, in the DFT code, 2 runs (254 atoms): 131 to 134 s each on one H100.", "r²SCAN relaxation and search for lower states, in the DFT code, 2 runs (254 atoms): 629 to 716 s each on 32 vCPUs (AMD EPYC 9755)."]}